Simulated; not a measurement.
{"formula": "PdAl4Ge", "space_group": "I4_1/amd", "property": "orbital make-up of the electronic states", "method": {"name": "r²SCAN, with Löwdin's projections of the states", "program": "our DFT code", "known_error": "In our tests on 61 crystals, our DFT code and VASP agreed within 0.05 eV on a centre and 1 point on a share nine times in ten, but another choice of orbitals often changes a share by 10 to 60% of itself, and typically moves a centre by 0.1 eV, or by 0.3 for an early metal's d and 0.7 for a metal's p."}, "notes": ["Our DFT code projects the states on free atoms' orbitals, made orthogonal by Löwdin's method, and our own script averages over energy, so counts and shares are approximate.", "A shell's centre is the mean energy of the middle 80% of its filled states, over all its element's atoms, and its marks are the means around their 10% and 90% points. Its count includes its share of the bonds, so a formally empty shell has one too.", "Energies are from the Fermi level, and states are counted down to −12 eV, or −17 for Al 3p, Ge 4s and Ge 4p. A shell may have gaps between its marks, so its centre is a mean and needn't be a level. Weight in a distant band can pull a mark far out, and the centre too.", "Densities of states are of both spins, and are converged to about 5%, except beside narrow peaks and in dips. Those at the Fermi level are averaged over about 0.1 eV, so beside a steep edge they take in its tail.", "The rest of the states lies in shells that aren't named, such as most elements' outer s, or in no orbital, as between the atoms. Most metals' empty p shells aren't projected on, so their neighbours' counts and shares take in part of that weight."], "values": {"filled_shells": {"Pd 4d": {"electrons_per_atom": 9.3, "centre_eV": -5.0, "lower_mark_eV": -6.2, "upper_mark_eV": -3.6}, "Al 3p": {"electrons_per_atom": 1.9, "centre_eV": -4.27, "lower_mark_eV": -9.4, "upper_mark_eV": -1.0}, "Ge 4s": {"electrons_per_atom": 1.2, "centre_eV": -9.57, "lower_mark_eV": -11.7, "upper_mark_eV": -4.0}, "Ge 4p": {"electrons_per_atom": 3.2, "centre_eV": -4.26, "lower_mark_eV": -7.6, "upper_mark_eV": -1.3}}, "states_at_the_fermi_level_per_eV_per_atom": 0.21, "mean_states_per_eV_per_atom_in_ranges_from_the_fermi_level": {"−1.5 to 0 eV": 0.24, "−0.3 to 0 eV": 0.22, "0 to 0.3 eV": 0.18, "0 to 1.5 eV": 0.33}, "shares_at_the_fermi_level_percent": {"Al 3p": 38, "Ge 4p": 14, "Pd 4d": 8, "Ge 4s": 1, "the rest": 39}, "states_at_the_fermi_level_per_eV_per_atom_of_its_element": {"Pd 4d": 0.1, "Al 3p": 0.12, "Ge 4s": 0.015, "Ge 4p": 0.18}}, "structure": {"origin_choice": 2, "cell": {"a": 6.009, "c": 11.843}, "sites": [["Pd", "4a", 0, 0.75, 0.125], ["Al", "16f", 0.2332, 0, 0], ["Ge", "4b", 0, 0.25, 0.375]], "relaxed_in": "r²SCAN", "starting_structure": "a guess, made by putting other elements into another crystal's structure, and relaxing or resizing it with learned potentials"}, "ground_state": {"method": "r²SCAN", "program": "our DFT code", "energy_above_hull_meV_per_atom": 3, "magnetic_order": "none"}, "notes_on_the_results": {"notes": ["Within 1.5 eV of the Fermi level the density of states, per eV and atom and averaged over about 0.1 eV, is highest (0.48) at the upper end of that range. Within 1.5 eV of the Fermi level it is lowest (0.18) at +0.15 eV."]}, "run_times": {"this_property": ["Our DFT code, r²SCAN single point with density of states (12 atoms, 7×7×7 k-mesh, 12×12×12 k-mesh for the density of states): 19 s on 16 vCPUs (AMD EPYC)."]}}